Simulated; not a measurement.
{"property": "how strain changes a point defect's energies", "host": "zinc-blende BN", "formula": "BN", "defect": "C on a site of N paired with a vacancy of N", "symbol": "C_N–v_N", "method": "Plane-wave PAW DFT, in a supercell of 256 sites with one k-point away from Γ, Gaussian smearing of 0.01 eV and no symmetry, at 0 K and without vibrations, dispersion or spin–orbit coupling. Each charge starts from its own lowest site, structure and spin, which a search of many sites, rebonded shapes and random moves had found in r²SCAN and HSE06, without strain and with an older build. Other low shapes or spins were tried again here, and any that came lower was taken. HSE06 relaxed the atoms to 0.005 eV/Å without strain, and to 0.01 at each strain of the series. DD-r²SCAN and r²SCAN each moved the atoms again, without strain. Each method has its own lattice and elastic constants, and its cutoff's middle is 510 eV in HSE06, 570 eV in DD-r²SCAN and 570 eV in r²SCAN. DD-r²SCAN is a dielectric-dependent global hybrid on r²SCAN, whose 22.4% of exact exchange is the inverse of r²SCAN's optical permittivity. G₀W₀ gives only the slope of the host's gap, on r²SCAN's orbitals and lattice and among 6×6×6 k-points. Each relaxed cell was searched for lower electronic states, with an open shell's net spin held. A strained one starts from the unstrained structure and magnetic order, so another form may come lower under strain. Dipoles come from the stress less the perfect supercell's, averaged over the defect's own symmetry. Charged formation energies have Kumagai and Oba's correction, with r²SCAN's static permittivity and its slope in the strain. Their dipoles take the band edge's own slope, in place of the program's estimated offset.", "known_error": "Against measurements, and as a share of their mean size, HSE06 missed the volumes of 12 dopants in Si, Ge, GaAs and diamond by 20% on average, the pressure shifts of 16 levels in Si, Ge, GaAs and InP by 19%, and the traceless dipoles of 6 defects in Si and diamond by 26%, with every clear sign right. Most of those levels' shifts are largely the band's own. No other host was checked, and so no oxide or nitride.", "definitions": "Strain and stress are positive in tension. The conventional cell's a lies along x and its b in the plane of x and y, and tensors are listed as xx, yy, zz, yz, xz and xy. The elastic dipole is minus the formation energy's slope in the strain, with the atoms' chemical potentials fixed. The relaxation volume is that energy's slope in the pressure, where 1 Å³ is 6.24 meV/GPa. It's the crystal's change of volume at a fixed number of sites. An atom's listed neighbours are only its nearest, and may leave out bonds that are over about a tenth longer. So these volumes and the series leave out the new site that a vacancy's atom may take elsewhere, which its formation volume and enthalpy would include. A charged defect's values depend on where its electrons go, and have the Fermi level tied to the valence band's top unless they name the conduction band. Where a strain splits either edge, dipoles and slopes take its mean, while the series takes the highest valence state and the lowest conduction one. Under biaxial strain the crystal is a film on the named plane with a free face, and under uniaxial stress a bar along the named direction with free sides, both by linear elasticity. Slopes are for the printed orientation under each equivalent plane or direction. The series takes at each sign the one that lowers the energy most, as if the defect could turn. Each charge is oriented and turned by itself, so the difference of two charges' printed slopes needn't be a level's.", "notes": ["By the search it can also take the charge -2 and -1, at which it wasn't strained."], "host_crystal": {"space_group": "F-43m", "a_b_c_Å": {"HSE06": [3.596, 3.596, 3.596], "DD-r²SCAN": [3.592, 3.592, 3.592], "r²SCAN": [3.61, 3.61, 3.61]}, "volume_per_atom_Å3": {"HSE06": 5.81, "DD-r²SCAN": 5.79, "r²SCAN": 5.88}, "bulk_modulus_GPa": {"HSE06": 404, "DD-r²SCAN": 411, "r²SCAN": 390}, "elastic_constants_in_HSE06_GPa": {"C11": 841, "C12": 186, "C44": 482}, "band_gap_eV": {"HSE06": 5.8, "DD-r²SCAN": 6.7, "r²SCAN": 5.0}, "gap_under_pressure_meV_per_GPa": {"HSE06": 3.3, "DD-r²SCAN": 3.8, "r²SCAN": 3.3, "G₀W₀": 5.0}, "dipole_to_add_per_unit_charge_for_the_conduction_band_in_HSE06_eV": [1.3, 1.3, 1.3, 0.0, 0.0, 0.0]}, "states": [{"charge": 2, "net_spin_μB": 0, "structure_in_HSE06": {"point_group_within_0.04_Å": "m", "in_words": "One C has 4 B at 1.47 to 1.65 Å, and lies on a site of N, which in the perfect crystal has 4 neighbours at a mean 1.56 Å. A site of N, which in the perfect crystal has 4 neighbours at a mean 1.56 Å, is empty, with 4 B at 1.90 to 1.92 Å from its middle. The host's other largest moves are B by 0.36 Å, B by 0.36 Å, B by 0.36 Å and B by 0.35 Å.", "nearest_atoms_Å": ["C -0.88 -0.01 -0.88", "B -0.22 1.12 -0.22", "B -1.84 -0.88 -0.01", "B -0.01 -0.88 -1.84", "B -1.82 0.94 -1.82", "B 1.98 1.13 1.98", "B 1.98 -1.10 -0.24", "B -0.24 -1.10 1.98"]}, "Bader_charges_and_volumes_in_HSE06": "C -2.56 e and 11.9 Å³; the perfect host's B +2.24 e and 1.5 Å³; the perfect host's N -2.24 e and 10.1 Å³", "elastic_dipole_eV": {"HSE06": [13.4, 19.2, 13.4, 0.8, -2.7, 0.8], "DD-r²SCAN": [13.5, 19.4, 13.5, 0.9, -2.7, 0.9], "r²SCAN": [12.9, 18.7, 12.9, 0.9, -2.6, 0.9]}, "relaxation_volume_Å3": {"HSE06": 6.1, "DD-r²SCAN": 6.0, "r²SCAN": 6.1}, "relaxation_volume_with_the_Fermi_level_at_the_conduction_band_Å3": {"HSE06": 7.1, "DD-r²SCAN": 7.2, "r²SCAN": 7.2}, "slopes_of_the_formation_energy": {"meV_per_%_of_biaxial_strain": {"(0 0 1), (1 0 0)": {"HSE06": -267, "DD-r²SCAN": -271, "r²SCAN": -262}, "(0 1 0)": {"HSE06": -184, "DD-r²SCAN": -186, "r²SCAN": -180}}, "meV_per_%_of_strain_under_uniaxial_stress": {"[1 1 0], [0 1 1]": {"HSE06": -143, "DD-r²SCAN": -146, "r²SCAN": -141}, "[1 -1 0], [0 1 -1]": {"HSE06": -126, "DD-r²SCAN": -128, "r²SCAN": -122}, "[1 0 -1]": {"HSE06": -120, "DD-r²SCAN": -121, "r²SCAN": -116}, "[1 0 1]": {"HSE06": -66, "DD-r²SCAN": -67, "r²SCAN": -65}}}}, {"charge": 1, "net_spin_μB": 1, "structure_in_HSE06": {"point_group_within_0.04_Å": "m", "in_words": "One C has 4 B at 1.49 to 1.61 Å, and lies on a site of N, which in the perfect crystal has 4 neighbours at a mean 1.56 Å. A site of N, which in the perfect crystal has 4 neighbours at a mean 1.56 Å, is empty, with 4 B at 1.76 to 1.82 Å from its middle. The largest moments, in μB, are 0.17 on B, 0.14 on B and 0.14 on B.", "nearest_atoms_Å": ["C 0.01 0.88 -0.88", "B -1.07 0.16 -0.16", "B 0.88 1.82 -0.01", "B 0.88 0.01 -1.82", "B -0.93 1.81 -1.81", "B -1.03 -1.90 1.90", "B 1.03 -1.91 -0.15", "B 1.03 0.15 1.91"]}, "Bader_charges_and_volumes_in_HSE06": "C -2.58 e and 11.6 Å³", "elastic_dipole_eV": {"HSE06": [11.7, 7.8, 7.8, 1.5, 0.2, -0.2], "DD-r²SCAN": [11.8, 7.9, 7.9, 1.4, 0.3, -0.3], "r²SCAN": [11.4, 7.5, 7.5, 1.4, 0.2, -0.2]}, "relaxation_volume_Å3": {"HSE06": 3.6, "DD-r²SCAN": 3.6, "r²SCAN": 3.6}, "relaxation_volume_with_the_Fermi_level_at_the_conduction_band_Å3": {"HSE06": 4.1, "DD-r²SCAN": 4.2, "r²SCAN": 4.2}, "slopes_of_the_formation_energy": {"meV_per_%_of_biaxial_strain": {"(0 0 1), (0 1 0)": {"HSE06": -161, "DD-r²SCAN": -164, "r²SCAN": -157}, "(1 0 0)": {"HSE06": -105, "DD-r²SCAN": -108, "r²SCAN": -103}}, "meV_per_%_of_strain_under_uniaxial_stress": {"[1 1 0], [1 0 -1]": {"HSE06": -79, "DD-r²SCAN": -80, "r²SCAN": -77}, "[1 -1 0], [1 0 1]": {"HSE06": -83, "DD-r²SCAN": -85, "r²SCAN": -81}, "[0 1 1]": {"HSE06": -68, "DD-r²SCAN": -69, "r²SCAN": -65}, "[0 1 -1]": {"HSE06": -38, "DD-r²SCAN": -40, "r²SCAN": -38}}}}, {"charge": 0, "net_spin_μB": 0, "structure_in_HSE06": {"point_group_within_0.04_Å": "m", "in_words": "One C has 4 B at 1.50 to 1.58 Å, and lies on a site of N, which in the perfect crystal has 4 neighbours at a mean 1.56 Å. A site of N, which in the perfect crystal has 4 neighbours at a mean 1.56 Å, is empty, with 4 B at 1.60 to 1.72 Å from its middle.", "nearest_atoms_Å": ["C 0.00 0.89 -0.89", "B -1.01 0.10 -0.10", "B 0.89 1.81 -0.01", "B 0.89 0.01 -1.81", "B -0.91 1.80 -1.80", "B -0.92 -1.81 1.81", "B 0.95 -1.83 -0.04", "B 0.95 0.04 1.83"]}, "Bader_charges_and_volumes_in_HSE06": "C -2.60 e and 11.3 Å³", "elastic_dipole_eV": {"HSE06": [3.4, 1.3, 1.3, 0.0, 1.4, -1.4], "DD-r²SCAN": [3.7, 1.5, 1.5, 0.0, 1.4, -1.4], "r²SCAN": [3.6, 1.5, 1.5, 0.0, 1.3, -1.3]}, "relaxation_volume_Å3": {"HSE06": 0.8, "DD-r²SCAN": 0.9, "r²SCAN": 0.9}, "slopes_of_the_formation_energy": {"meV_per_%_of_biaxial_strain": {"(0 0 1), (0 1 0)": {"HSE06": -42, "DD-r²SCAN": -45, "r²SCAN": -45}, "(1 0 0)": {"HSE06": -11, "DD-r²SCAN": -15, "r²SCAN": -15}}, "meV_per_%_of_strain_under_uniaxial_stress": {"[1 1 0], [1 0 -1]": {"HSE06": -7, "DD-r²SCAN": -9, "r²SCAN": -10}, "[1 -1 0], [1 0 1]": {"HSE06": -35, "DD-r²SCAN": -37, "r²SCAN": -35}, "[0 1 1], [0 1 -1]": {"HSE06": -6, "DD-r²SCAN": -8, "r²SCAN": -8}}}}], "levels": [{"transition": "(+2/+1)", "above_the_valence_band_eV": {"HSE06": 1.18, "DD-r²SCAN": 1.54, "r²SCAN": 0.58}, "growth_of_its_distance_from_the_valence_band_meV_per_GPa": {"HSE06": -15, "DD-r²SCAN": -15, "r²SCAN": -15}, "growth_of_its_distance_from_the_conduction_band_meV_per_GPa": {"HSE06": 19, "DD-r²SCAN": 19, "r²SCAN": 19}}, {"transition": "(+1/0)", "above_the_valence_band_eV": {"HSE06": 1.34, "DD-r²SCAN": 1.81, "r²SCAN": 0.87}, "growth_of_its_distance_from_the_valence_band_meV_per_GPa": {"HSE06": -18, "DD-r²SCAN": -17, "r²SCAN": -17}, "growth_of_its_distance_from_the_conduction_band_meV_per_GPa": {"HSE06": 21, "DD-r²SCAN": 21, "r²SCAN": 20}}], "agreement_of_the_methods": "Each of the defect's volumes and slopes has 3 methods. Of the 25 that aren't close to zero, they agree on every sign, and their range is a median 4% of the largest size. They agree on the order of the charges' volumes.", "series_in_HSE06": {"hydrostatic_pressure": {"volume_change_%": [-1.5, 0.0, 1.5], "pressure_GPa": [6.24, 0.0, -5.89], "band_gap_eV": [5.824, 5.805, 5.784], "charge_+2": {"change_in_formation_energy_meV": [231, 0, -234], "the_same_at_the_conduction_band_meV": [270, 0, -275], "mean_distance_from_C_to_its_4_nearest_B_Å": [1.55, 1.557, 1.564], "mean_distance_from_an_empty_site_of_N_to_its_neighbours_Å": [1.899, 1.915, 1.93]}, "charge_+1": {"change_in_formation_energy_meV": [134, 0, -141], "the_same_at_the_conduction_band_meV": [154, 0, -162], "mean_distance_from_C_to_its_4_nearest_B_Å": [1.545, 1.551, 1.558], "mean_distance_from_an_empty_site_of_N_to_its_neighbours_Å": [1.775, 1.791, 1.808]}, "charge_0": {"change_in_formation_energy_meV": [25, 0, -35], "mean_distance_from_C_to_its_4_nearest_B_Å": [1.54, 1.547, 1.554], "mean_distance_from_an_empty_site_of_N_to_its_neighbours_Å": [1.629, 1.646, 1.663]}, "(+2/+1)_above_the_valence_band_eV": [1.081, 1.177, 1.27], "(+1/0)_above_the_valence_band_eV": [1.23, 1.339, 1.445]}, "biaxial_strain_on_(0 0 1)_unless_another_is_named": {"strain_%": [-2.0, -1.0, 0.0, 1.0, 2.0], "stress_GPa": [-20.32, -9.8, 0.0, 9.12, 17.6], "volume_change_per_unit_strain": 1.56, "band_gap_eV": [5.566, 5.687, 5.805, 5.522, 5.257], "rise_of_the_valence_top_beyond_its_mean_slope_meV": [110, 52, 0, 95, 186], "what_spin–orbit_coupling_would_add_to_that_rise_meV": [-1, -1, 0, -8, -7], "charge_+2": {"plane": ["(0 1 0)", "(0 1 0)", null, "(0 0 1)", "(0 0 1)"], "change_in_formation_energy_meV": [499, 267, 0, -96, -232], "the_same_at_the_conduction_band_meV": [22, 32, 0, -661, -1327], "mean_distance_from_C_to_its_4_nearest_B_Å": [1.549, 1.553, 1.557, 1.566, 1.575], "mean_distance_from_an_empty_site_of_N_to_its_neighbours_Å": [1.879, 1.897, 1.915, 1.93, 1.944]}, "charge_+1": {"plane": ["(1 0 0)", "(1 0 0)", null, "(0 0 1)", "(0 0 1)"], "change_in_formation_energy_meV": [253, 141, 0, -79, -188], "the_same_at_the_conduction_band_meV": [14, 24, 0, -362, -735], "mean_distance_from_C_to_its_4_nearest_B_Å": [1.541, 1.546, 1.551, 1.56, 1.568], "mean_distance_from_an_empty_site_of_N_to_its_neighbours_Å": [1.754, 1.773, 1.791, 1.808, 1.825]}, "charge_0": {"plane": ["(1 0 0)", "(1 0 0)", null, "(0 0 1)", "(0 0 1)"], "change_in_formation_energy_meV": [-29, -1, 0, -52, -126], "mean_distance_from_C_to_its_4_nearest_B_Å": [1.535, 1.541, 1.547, 1.555, 1.563], "mean_distance_from_an_empty_site_of_N_to_its_neighbours_Å": [1.612, 1.628, 1.646, 1.664, 1.681]}, "(+2/+1)_above_the_valence_band_eV": [0.931, 1.051, 1.177, 1.193, 1.222], "(+1/0)_above_the_valence_band_eV": [1.057, 1.196, 1.339, 1.366, 1.401]}, "uniaxial_stress_along_[1 1 0]_unless_another_is_named": {"strain_%": [-1.0, 0.0, 1.0], "stress_GPa": [-9.84, 0.0, 9.25], "volume_change_per_unit_strain": 0.79, "band_gap_eV": [5.718, 5.805, 5.655], "rise_of_the_valence_top_beyond_its_mean_slope_meV": [53, 0, 47], "what_spin–orbit_coupling_would_add_to_that_rise_meV": [-7, 0, -7], "charge_+2": {"direction": ["[1 0 1]", null, "[1 1 0]"], "change_in_formation_energy_meV": [161, 0, -58], "the_same_at_the_conduction_band_meV": [-12, 0, -357], "mean_distance_from_C_to_its_4_nearest_B_Å": [1.557, 1.557, 1.562], "mean_distance_from_an_empty_site_of_N_to_its_neighbours_Å": [1.906, 1.915, 1.922]}, "charge_+1": {"direction": ["[0 1 -1]", null, "[1 -1 0]"], "change_in_formation_energy_meV": [82, 0, -43], "the_same_at_the_conduction_band_meV": [-4, 0, -193], "mean_distance_from_C_to_its_4_nearest_B_Å": [1.55, 1.551, 1.556], "mean_distance_from_an_empty_site_of_N_to_its_neighbours_Å": [1.782, 1.791, 1.8]}, "charge_0": {"direction": ["[0 1 1]", null, "[1 -1 0]"], "change_in_formation_energy_meV": [-3, 0, -42], "mean_distance_from_C_to_its_4_nearest_B_Å": [1.543, 1.547, 1.551], "mean_distance_from_an_empty_site_of_N_to_its_neighbours_Å": [1.637, 1.646, 1.655]}, "(+2/+1)_above_the_valence_band_eV": [1.098, 1.177, 1.192], "(+1/0)_above_the_valence_band_eV": [1.253, 1.339, 1.341]}}, "run_times": ["r²SCAN relaxation and search for lower states of the perfect supercell, in the DFT code (256 atoms): 100 s on 8 vCPUs (AMD EPYC).", "r²SCAN relaxation, in the DFT code, 7 runs (255 atoms): 82 to 367 s each on 8 vCPUs (AMD EPYC, Intel Xeon).", "HSE06 relaxation and search for lower states of the perfect supercell, in the DFT code (256 atoms): 29 s on one H200.", "HSE06 relaxation and search for lower states, in the DFT code, 3 runs (255 atoms): 34 to 46 s each on one H100.", "HSE06 relaxations and searches for lower states under strain of the perfect supercell, in the DFT code, 3 runs (256 atoms): 44 to 54 s each on one H100.", "HSE06 relaxations and searches for lower states under strain of the perfect supercell, in the DFT code, 6 runs (256 atoms): 42 to 103 s each on one H200.", "HSE06 relaxations and searches for lower states under strain, in the DFT code, 3 runs (255 atoms): 155 to 199 s each on one H100.", "DD-r²SCAN relaxation and search for lower states of the perfect supercell, in the DFT code (256 atoms): 29 s on one H200.", "DD-r²SCAN relaxation and search for lower states, in the DFT code, 3 runs (255 atoms): 33 to 43 s each on one H100.", "r²SCAN relaxation and search for lower states, in the DFT code, 3 runs (255 atoms): 140 to 437 s each on 8 vCPUs (AMD EPYC, Intel Xeon)."]}